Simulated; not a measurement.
{"material": "Fm-3m ZrB₁₂(100) on P-3m1 GeSb₄Te₇(0001)", "family": "metals on semiconductors and insulators", "design": {"substrate": "GeSb4Te7", "film": "ZrB12", "fit": 1}, "method": "Our DFT code. r²SCAN+rVV10 with PAW at 480 eV and a dipole correction, on two stoichiometric slabs that meet at one interface, in vacuum. A metal's slab is about 12 Å thick, and another's about 18 to 22 Å, or less in the densest crystals. The learned potential PET-MAD, with D3, thins the strained film, relaxes each slab's far face, and searches the placings of a few stored endings. It moves a magnetic metal, and some other magnets, only as a whole, and those thin as a usual metal does. For up to three pairs of endings, DFT then relaxes up to 6 Å on each side of the interface, with the rest of the film rigid, and the same atoms of each slab alone. The values are those of the pair with the highest work of separation less the cost of its two cuts, which is the potential's less what the bare slabs gain in DFT. Band edges are the unstrained bulk crystals' in HSE06, plus spin–orbit shifts from r²SCAN in VASP where an element is as heavy as Cu (in a magnet, only with Se, Br, Te or I). They are lined up by the atoms' potentials in each slab's middle, and followed to the interface along any field there. Where a metal's carriers enter r²SCAN's own bands, they are read just behind the relaxed atoms. The crystals were relaxed once beforehand in VASP's r²SCAN+rVV10, and PET-MAD ranked their faces.", "check_against_measurements": {"summary": "The barriers were compared with published measurements on 249 pairs, whatever face was measured and with a pair's two barriers related by its measured gap, and were 0.45 eV off for electrons and 0.53 for holes (root mean square), with the largest misses on wide gaps. Their differences between two substrates under one metal beat predicting none, though for electrons only narrowly without the gaps of over 5 eV, but those between two metals on one substrate didn't: they were 0.44 eV off against 0.38, though 70% of those measured at 0.2 eV or more had the right sign. The works were compared with those of 62 pairs, mostly from liquid drops on ceramics or glass and then raised by 28% (the median by which the solid metals' calculated surface energies exceed their liquids' measured surface tensions), and were 0.76 J/m² too high on average, most of all on nitrides, SiC and diamond, and their differences were worse than predicting none (1.04 against 0.54 J/m²). The dipole is unchecked. Where two metals' barriers were calculated to differ by 0.65 eV or more, the measured difference was typically a third of that, so a ranking of metals is the calculation's, and may not hold in real contacts. The 25 electron barriers that were calculated at 0.6 eV or less, with 1.5 eV or more for holes, were 0.5 eV too low on average. About a fifth of the library was added after this comparison: most of its magnets, ordered alloys and semimetals, every crystal of over 24 atoms, and those with Pr, Nd or a noble gas. Eleven electron barriers with those metals, seven of them Cr's, were then 0.77 eV off, or 0.43 without Cr on BN, which was 2.2 eV too low. Three more were stopped unfinished.", "properties": {"electron barrier": {"bar": "missed, with an error in a change of substrate of 0.63 eV, against a bar of 0.40 and 1.31 for predicting no change", "least_change_taken_as_resolved": "0.65 eV"}, "hole barrier": {"bar": "missed, with an error in a change of substrate of 0.80 eV, against a bar of 0.40 and 1.71 for predicting no change", "least_change_taken_as_resolved": "0.8 eV"}}, "failed": {"a barrier's change between two metals on one substrate": "an error of 0.44 eV, against a bar of 0.40 and 0.38 for predicting no change", "work of separation": "an error in a change of 1.04 J/m², against a bar of 0.45 and 0.54 for predicting no change"}}, "known_limit": "Against measurements of liquid metals on crystals with a gap, this method's works of separation did worse than predicting no change. They are those of ideal, clean faces, and can be many times the measured ones, above all on diamond, SiC and nitrides.", "no_result": "The band edges of bulk GeSb₄Te₇ couldn't be calculated, so no DFT was run on the interface. The electrons did not reach self-consistency.", "run_times": ["r²SCAN+rVV10 potentials and edges of a bulk crystal in our DFT code (12 atoms): 17 s on 16 vCPUs (AMD EPYC).", "HSE06 band edges of a bulk crystal in our DFT code (12 atoms): 36 s on 16 vCPUs (AMD EPYC).", "a step, with no result: 393 s on 16 vCPUs (AMD EPYC).", "structure search with the learned potential PET-MAD and D3 (177 atoms): 560 s on 16 vCPUs (AMD EPYC)."]}